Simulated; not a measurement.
{"property": "ideal tensile strength", "host": "WC", "host_structure": "WC-type", "load": "tension along [2 -1 -1 3]", "series": ["Ideal strengths of WC-type WC", "The ideal strength of WC-type crystals in tension along [2 -1 -1 3]"], "definition": "The crystal is stretched along [2 -1 -1 3], which is z, with its atoms and the other five stresses relaxed. The x axis is along [0 1 -1 0]. The ideal strength is the first peak of the true stress against the engineering strain, along a path that keeps the cell's periodicity and the symmetry that the load leaves. It is an upper bound for a crystal with no defects, and real ones usually fail far below it.", "method": "r²SCAN, PBEsol and RPBE each relaxed the crystal and followed its own path, in VASP 6.6.1 (a patched build), in a cell of 2 atoms with 9,261 k-points and Methfessel–Paxton smearing of 0.2 eV. All values are from plane waves to 600 eV and the PAW datasets W_sv_GW and C_GW_new. Stresses were corrected for the basis's Pulay stress. An optimiser of ours relaxed whatever the load's symmetry leaves free, until what was left should change the stress by about 1% or 0.02 GPa, though a point, even the peak, can be some 6% high where the crystal is about to give way. The highest point was then nudged, within that symmetry, and relaxed again more tightly. A fall of under 2% or 0.12 GPa isn't counted as a peak. The peak is the highest calculated point, so its strain can be off by half a step, and its stress can be about 2% low. The runs had no spin, and at the highest stress a start from parallel moments found no lower state. r²SCAN's path was tested near its highest stress, and further back if it was unstable there. The test took the phonons by finite displacements (Phonopy), at the 16 wavevectors of a supercell of 32 atoms with 216 k-points, and long waves in every direction from the elastic constants under that stress. It misses instabilities at other wavevectors, and any that has healed by that strain. Wavevectors are in the conventional cell's reciprocal vectors. There is no spin–orbit coupling, zero-point motion or temperature.", "known_errors": "On the cases calculated so far, the main method missed its check against published measurements, most of them taken from abstracts or at second hand: the limit in tension should be at least the strength of the best whiskers, nanowires and sheets, and was 2.4 times that at the median of 31 axes. But it was over 10% below in 5, mostly fcc metals along [1 1 0], whose measurements are themselves doubtful. Over all, the order was right in 84% of the pairs whose measurements differ by over 30%. In a sample of cases, a finer k-mesh with less smearing moved most peaks by under 1%, but several metals' by up to 7%. Where a curve pauses, the mesh can also decide whether that pause counts as the first peak, and so change the value severalfold. Single points in a second code, our DFT code, on the same structures gave most peak stresses within 2%, and all over 1 GPa within 6%. A metal's first slope is less certain than its peak. ", "peak_stress_GPa": {"r2SCAN": 60.3, "PBEsol": 61.6, "RPBE": 54.8}, "agreement": "The methods span 6.8 GPa, or 12% of their mean size.", "strain_at_the_peak_percent": {"r2SCAN": 17.5, "PBEsol": 17.5, "RPBE": 17.5}, "how_the_path_ends": {"r2SCAN, PBEsol and RPBE": "The stress passes through a smooth peak."}, "earlier_instability": "In r²SCAN the path becomes unstable at very roughly 13.2% strain and 57.3 GPa, which is 95% of its highest stress, by a long elastic wave that runs along about (1, 0, 0) in x, y and z and moves the atoms along (0, -0.3, -1). The tests place it only between 56.5 and 59.7 GPa. Beyond that the crystal would leave this path. It may fail there, or turn into a less symmetric form that carries more, which wasn't followed.", "peak_stress_over_modulus_under_this_load_r2SCAN": 0.082, "unstrained_crystal": {"space_group": "P-6m2 (187)", "conventional_cell_to_which_the_indices_refer": {"r2SCAN": {"a_ang": 2.912, "c_ang": 2.836, "gamma": 120.0}, "PBEsol": {"a_ang": 2.899, "c_ang": 2.828, "gamma": 120.0}, "RPBE": {"a_ang": 2.933, "c_ang": 2.857, "gamma": 120.0}}, "modulus_under_this_load_from_the_elastic_constants_r2SCAN_GPa": 739, "the_same_from_a_parabola_through_the_path's_first_three_points_r2SCAN_GPa": 739, "structure_r2SCAN": {"cell_ang": [[0.0, -2.031, 2.086], [2.522, 1.016, -1.043], [0.0, 2.031, 1.978]], "atoms_ang": ["W 0.000 0.000 0.000", "C 1.681 1.016 0.989"]}}, "path_r2SCAN": {"columns": ["strain_percent", "stress_GPa", "energy_meV_per_atom", "volume_change_percent", "strain_along_x_percent", "strain_along_y_percent", "the_W–C_bond_that_stretches_most_ang"], "rows": ["0.0 | 0.0 | 0.0 | 0.0 | 0.0 | 0.0 | 2.199", "1.0 | 7.16 | 2.3 | 0.6 | -0.2 | -0.2 | 2.216", "2.5 | 17.1 | 14.1 | 1.5 | -0.6 | -0.4 | 2.243", "5.0 | 31.3 | 53.1 | 3.0 | -1.1 | -0.8 | 2.289", "7.5 | 42.4 | 111.8 | 4.6 | -1.5 | -1.2 | 2.336", "10.0 | 50.6 | 185.2 | 6.1 | -2.0 | -1.5 | 2.384", "12.5 | 56.5 | 269.0 | 7.6 | -2.4 | -2.0 | 2.433", "15.0 | 59.7 | 359.1 | 9.0 | -2.7 | -2.6 | 2.484", "17.5 | 60.3 | 451.2 | 10.3 | -3.0 | -3.2 | 2.535", "20.0 | 58.6 | 541.7 | 11.4 | -3.2 | -4.0 | 2.587"]}, "tests_of_stability_r2SCAN": {"columns": ["strain_percent", "lowest_phonon", "stiffness_of_the_softest_long_wave_GPa"], "rows": ["10.0 | 3.79 THz at q = (0, 0.5, 0) | 142.8", "12.5 | 2.56 THz at q = (0, 0.5, 0) | 48.8", "15.0 | 2.16i THz at q = (0, 0.5, 0) | -133.1"]}, "path_PBEsol_strain_percent_and_stress_GPa": "0.0 0.03; 1.0 7.2; 2.5 17.2; 5.0 31.6; 7.5 43.0; 10.0 51.5; 12.5 57.6; 15.0 61.0; 17.5 61.6; 20.0 59.4", "path_RPBE_strain_percent_and_stress_GPa": "0.0 0.0; 1.0 6.58; 2.5 15.7; 5.0 28.7; 7.5 38.9; 10.0 46.4; 12.5 51.6; 15.0 54.5; 17.5 54.8; 18.8 54.2; 20.0 52.8", "at_the_highest_stress_r2SCAN": {"space_group": "C2 (5)", "stresses_xx_yy_zz_yz_xz_xy_GPa_tension_positive": [0.01, 0.02, 60.3, -0.08, 0.0, 0.0], "bonds_in_the_cell_with_their_lengths_unstrained_and_here_ang": ["2 W–C: 2.20 to 2.53", "2 W–C: 2.20 to 2.18", "2 W–C: 2.20 to 2.15"], "structure": {"cell_ang": [[0.0, -1.965, 2.544], [2.446, 0.983, -1.272], [0.0, 1.965, 2.231]], "atoms_ang": ["W 0.018 0.000 0.000", "C 1.613 0.983 1.116"]}}, "run_times": ["r²SCAN relaxation of the crystal, in VASP (2 atoms): 256 s on 16 vCPUs (AMD EPYC).", "r²SCAN relaxations along the path, in VASP, 2 runs (2 atoms): 521 to 1,387 s each on 16 vCPUs (AMD EPYC, Intel Xeon).", "r²SCAN single point at the peak, and a trial of moments, in VASP (2 atoms): 518 s on 16 vCPUs (Intel Xeon).", "r²SCAN phonons and stiffness of the unstrained crystal, in VASP (32 atoms): 1,684 s on 32 vCPUs (Intel Xeon).", "r²SCAN phonons and stiffness of the strained crystal, in VASP, 3 runs (32 atoms): 8,112 to 12,350 s each on 32 vCPUs (AMD EPYC).", "PBEsol relaxation of the crystal, in VASP (2 atoms): 64 s on 16 vCPUs (AMD EPYC).", "PBEsol relaxations along the path, in VASP (2 atoms): 764 s on 16 vCPUs (AMD EPYC).", "RPBE relaxation of the crystal, in VASP (2 atoms): 47 s on 16 vCPUs (AMD EPYC).", "RPBE relaxations along the path, in VASP (2 atoms): 1,176 s on 16 vCPUs (AMD EPYC)."]}